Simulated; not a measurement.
{"series": "Wet etching by water, helped by H₃PO₄, with 3 further water molecules: SiF with three bridges to a siloxane cage", "what_changes": "the cage", "about": "These values are gathered from the members' own records, and the series may have further members that aren't given here. A pair of members is compared in the methods that have both. The methods disagree on it if two put it in opposite orders, each by more than any stated margin, and it's otherwise too close to tell if one is within that margin. Signs are counted likewise. A percentage is null where the mean size is within the margin. Agreement between methods doesn't show that they're right.", "quantities": [{"quantity": "the free-energy barrier at 25 °C, in kJ/mol, as the largest rise from the separate reactants, their complex or an intermediate", "methods_and_checks": ["Each cluster is a free molecule, whose name gives the bond that breaks after a dash, or as atoms 1 and 2 of its SMILES, and one step's rate isn't a film's etch rate. The functionals' values are def2-TZVPD single points by PySCF 2.15.1, in SMD water unless another continuum is named, on B3LYP-D4's structures, which a learned potential proposed, and with B3LYP-D4's vibrations. Any CCSD(T) is Psi4 1.11's DLPNO, with MP2's correction to the basis limit and ωB97M-V's solvation. The separate reactants are the cluster alone, and the etchant with its waters, each at 1 mol/L but for water, which is pure. Every method's barrier is along the path whose top is the lowest found by ωB97M-V, though it may start from a minimum beside that path, and every method's highest free energy is on that same path, which needn't be the lowest by the other methods. These calculations missed their check against measurements. ωB97M-V's barriers are 13 kJ/mol (17%) off on average for molecules in water, and order 49 of 53 clearly different pairs rightly, but its differences are about as far off as the measured ones are large. Against films' etch rates it's 27 kJ/mol (30%) off for Si, Ge and their compounds, and 44 (54%) too low for metals' oxides. It orders only 24 of 35 clear pairs of films rightly, and wrongly makes nitride faster than silica in dilute HF, and Ge slower than Si in H₂O₂.", "Water's own path also runs in such a bath, so a barrier above water's doesn't mean that this etchant slows the step."], "members": [{"member": "SiF–O at a corner of the cage Si₄O₆, whose other corners bear H", "note": "Associative.", "ωB97M-V": 40.5, "PBE0-D3(BJ)": 36.2, "r²SCAN-D4": 31.7, "LC-ωPBE-D3(BJ)": 33.8, "ωB97M-V in C-PCM": 51.6}, {"member": "SiF–O at a corner of the prism Si₆O₉, on the edge between its two triangles, whose other corners bear H", "note": "Associative.", "ωB97M-V": 71.6, "PBE0-D3(BJ)": 63.7, "r²SCAN-D4": 59.2, "LC-ωPBE-D3(BJ)": 62.6, "ωB97M-V in C-PCM": 71.3}, {"member": "SiF–O at a corner of the cube Si₈O₁₂, whose other corners bear H", "note": "Associative.", "ωB97M-V": 76.7, "PBE0-D3(BJ)": 71.5, "r²SCAN-D4": 63.9, "LC-ωPBE-D3(BJ)": 67.9, "ωB97M-V in C-PCM": 86.3}], "agreement": {"margin": 4.0, "all methods": {"on_each_member's_sign": {"agree": 3, "disagree": 0}, "on_each_pair's_order": {"agree": 3, "disagree": 0}}, "PBE0-D3(BJ) against ωB97M-V": {"on_each_member's_sign": {"agree": 3, "disagree": 0}, "on_each_pair's_order": {"agree": 3, "disagree": 0}, "mean_difference": -5.8, "mean_absolute_difference_as_percent_of_the_mean_size": 9.2, "mean_absolute_difference_in_changes_between_members_as_percent_of_their_mean_size": 9.9}, "r²SCAN-D4 against ωB97M-V": {"on_each_member's_sign": {"agree": 3, "disagree": 0}, "on_each_pair's_order": {"agree": 3, "disagree": 0}, "mean_difference": -11.3, "mean_absolute_difference_as_percent_of_the_mean_size": 18.0, "mean_absolute_difference_in_changes_between_members_as_percent_of_their_mean_size": 11.0}, "LC-ωPBE-D3(BJ) against ωB97M-V": {"on_each_member's_sign": {"agree": 3, "disagree": 0}, "on_each_pair's_order": {"agree": 3, "disagree": 0}, "mean_difference": -8.17, "mean_absolute_difference_as_percent_of_the_mean_size": 13.0, "mean_absolute_difference_in_changes_between_members_as_percent_of_their_mean_size": 6.4}, "ωB97M-V in C-PCM against ωB97M-V": {"on_each_member's_sign": {"agree": 3, "disagree": 0}, "on_each_pair's_order": {"agree": 3, "disagree": 0}, "mean_difference": 6.8, "mean_absolute_difference_as_percent_of_the_mean_size": 11.1, "mean_absolute_difference_in_changes_between_members_as_percent_of_their_mean_size": 31.5}}}, {"quantity": "the path's highest free energy above the separate reactants at 25 °C, in kJ/mol", "methods_and_checks": ["Each cluster is a free molecule, whose name gives the bond that breaks after a dash, or as atoms 1 and 2 of its SMILES, and one step's rate isn't a film's etch rate. The functionals' values are def2-TZVPD single points by PySCF 2.15.1, in SMD water unless another continuum is named, on B3LYP-D4's structures, which a learned potential proposed, and with B3LYP-D4's vibrations. Any CCSD(T) is Psi4 1.11's DLPNO, with MP2's correction to the basis limit and ωB97M-V's solvation. The separate reactants are the cluster alone, and the etchant with its waters, each at 1 mol/L but for water, which is pure. Every method's barrier is along the path whose top is the lowest found by ωB97M-V, though it may start from a minimum beside that path, and every method's highest free energy is on that same path, which needn't be the lowest by the other methods. These calculations missed their check against measurements. ωB97M-V's barriers are 13 kJ/mol (17%) off on average for molecules in water, and order 49 of 53 clearly different pairs rightly, but its differences are about as far off as the measured ones are large. Against films' etch rates it's 27 kJ/mol (30%) off for Si, Ge and their compounds, and 44 (54%) too low for metals' oxides. It orders only 24 of 35 clear pairs of films rightly, and wrongly makes nitride faster than silica in dilute HF, and Ge slower than Si in H₂O₂.", "Water's own path also runs in such a bath, so a barrier above water's doesn't mean that this etchant slows the step."], "members": [{"member": "SiF–O at a corner of the cage Si₄O₆, whose other corners bear H", "ωB97M-V": 40.5, "PBE0-D3(BJ)": 36.2, "r²SCAN-D4": 31.7, "LC-ωPBE-D3(BJ)": 33.8, "ωB97M-V in C-PCM": 51.6}, {"member": "SiF–O at a corner of the prism Si₆O₉, on the edge between its two triangles, whose other corners bear H", "ωB97M-V": 71.6, "PBE0-D3(BJ)": 63.7, "r²SCAN-D4": 59.2, "LC-ωPBE-D3(BJ)": 62.6, "ωB97M-V in C-PCM": 71.3}, {"member": "SiF–O at a corner of the cube Si₈O₁₂, whose other corners bear H", "ωB97M-V": 76.7, "PBE0-D3(BJ)": 71.5, "r²SCAN-D4": 63.9, "LC-ωPBE-D3(BJ)": 67.9, "ωB97M-V in C-PCM": 86.3}], "agreement": {"margin": 4.0, "all methods": {"on_each_member's_sign": {"agree": 3, "disagree": 0}, "on_each_pair's_order": {"agree": 3, "disagree": 0}}, "PBE0-D3(BJ) against ωB97M-V": {"on_each_member's_sign": {"agree": 3, "disagree": 0}, "on_each_pair's_order": {"agree": 3, "disagree": 0}, "mean_difference": -5.8, "mean_absolute_difference_as_percent_of_the_mean_size": 9.2, "mean_absolute_difference_in_changes_between_members_as_percent_of_their_mean_size": 9.9}, "r²SCAN-D4 against ωB97M-V": {"on_each_member's_sign": {"agree": 3, "disagree": 0}, "on_each_pair's_order": {"agree": 3, "disagree": 0}, "mean_difference": -11.3, "mean_absolute_difference_as_percent_of_the_mean_size": 18.0, "mean_absolute_difference_in_changes_between_members_as_percent_of_their_mean_size": 11.0}, "LC-ωPBE-D3(BJ) against ωB97M-V": {"on_each_member's_sign": {"agree": 3, "disagree": 0}, "on_each_pair's_order": {"agree": 3, "disagree": 0}, "mean_difference": -8.17, "mean_absolute_difference_as_percent_of_the_mean_size": 13.0, "mean_absolute_difference_in_changes_between_members_as_percent_of_their_mean_size": 6.4}, "ωB97M-V in C-PCM against ωB97M-V": {"on_each_member's_sign": {"agree": 3, "disagree": 0}, "on_each_pair's_order": {"agree": 3, "disagree": 0}, "mean_difference": 6.8, "mean_absolute_difference_as_percent_of_the_mean_size": 11.1, "mean_absolute_difference_in_changes_between_members_as_percent_of_their_mean_size": 31.5}}}]}